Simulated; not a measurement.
{"formula": "RbPdH2", "space_group": "Cmcm", "property": "Bader charges", "method": {"name": "r²SCAN, with Bader's analysis of the density", "program": "our DFT code", "known_error": "In our tests on over 100 crystals, our DFT code's and VASP's mean charges of an element differed by 0.01 e in the median, and by about 0.3 e at most, in perchlorates, where our DFT code's match a calculation with all the electrons."}, "notes": ["A Bader charge is not an oxidation state: in a salt it's usually smaller, and in an alloy it also counts how the atoms share the space.", "Our own script averages the atoms' charges, and gives any maximum of the density on a bond between two like atoms of a non-metal or metalloid to those atoms.", "Electrons between the atoms, as in an electride, count as an atom's unless the density has a maximum there."], "values": {"mean_charges_e": {"Rb": 0.78, "Pd": -0.17, "H": -0.31}, "mean_basin_volumes_Å3": {"Rb": 32.3, "Pd": 29.0, "H": 9.3}}, "structure": {"cell": {"a": 5.456, "b": 10.971, "c": 5.431}, "sites": [["Rb", "4c", 0, 0.157, 0.25], ["Pd", "4c", 0, 0.4922, 0.25], ["H", "8f", 0, 0.3978, 0.5067]], "relaxed_in": "r²SCAN", "starting_structure": "a guess, made by putting other elements into another crystal's structure, and relaxing or resizing it with learned potentials"}, "ground_state": {"method": "r²SCAN", "program": "our DFT code", "energy_above_hull_meV_per_atom": 0, "magnetic_order": "none"}, "run_times": {"this_property": ["Our DFT code, r²SCAN single point with Bader charges (8 atoms, 640 k-points): 25 s on 4 vCPUs (Intel Xeon)."]}}